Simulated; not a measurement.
{"material": "P2₁/c TaON(11-1) on F-43m AgI(100)", "family": "junctions of semiconductors and insulators", "design": {"substrate": "AgI", "film": "TaON", "fit": 1}, "method": "One abrupt interface between two stoichiometric slabs in vacuum, at 0 K, with the film strained to the substrate. Indices are on the axes of each space group's standard setting. Each crystal was relaxed beforehand in r²SCAN+rVV10 in VASP. The learned potential PET-MAD ranked its faces and endings, and with D3 chose the arrangement, and but for magnetic metals and some other magnets set the film's thinning and inner displacements and each slab's far face, which DFT holds as they are. r²SCAN+rVV10 in our DFT code (PAW, 480 eV, dipole correction) relaxed up to 6 Å on each side of the interface, and the same atoms of each slab alone, for up to three pairs of endings. The values are those of the pair with the highest work of separation less the cost of its two cuts, which is the potential's less what the bare slabs gain in DFT. Band edges are those of the unstrained bulk crystals in HSE06, plus any spin–orbit shift from r²SCAN in VASP, lined up by the atoms' potentials in each slab's middle, and followed to the interface along any field there.", "check_against_measurements": {"summary": "The valence offsets were compared with published measurements on 103 pairs, whatever face was measured, and the conduction offsets on 40, many of them derived from measured gaps. They were 0.91 and 0.93 eV off (root mean square). Half of the valence offsets were within 0.38 eV, but 19 missed by over 1 eV, and the worst by 3.9 eV. Sorted afterwards, those with a face that is said to be made neutral by a partly filled plane, or with a warning of a field, did no better than predicting no change, and those with a gap of over 6 eV were about 1.2 eV off. The work and the dipole are unchecked. About a fifth of the library was added after this comparison: most of its magnets, ordered alloys and semimetals, every crystal of over 24 atoms, and those with Pr, Nd or a noble gas.", "properties": {"valence offset": {"bar": "missed, with a mean error in a change of 0.92 eV, against a bar of 0.35 and 1.76 for predicting no change", "least_change_taken_as_resolved": "0.95 eV"}, "conduction offset": {"bar": "missed, with a mean error in a change of 0.70 eV, against a bar of 0.35 and 1.42 for predicting no change", "least_change_taken_as_resolved": "0.95 eV"}}}, "known_limit": "Our DFT code often warns that a k-mesh, which is shifted off Γ, lacks the crystal's symmetry. For 107 bulk crystals with that warning, the HSE06 gaps were within 0.1 eV of VASP's. Its effect on the slabs is untested.", "warnings": ["Nothing tests how far the two crystals would react in time, or whether this interface could be grown. Other faces, endings or oxygen contents can give very different values."], "caution": "Some of these results are doubtful; see the notes after them.", "substrate": {"formula": "AgI", "space_group": "F-43m", "lattice_lengths_A": [6.512, 6.512, 6.512], "face": "(100)", "cells_in_the_ending": 2, "outer_planes_before_relaxing": "Ag, I₂ at 1.6 Å", "on_the_relaxed_bare_face": "each element's outermost atom lies at a depth of 0.0 Å for I and 0.7 Å for Ag", "hse06_gap_eV": 2.28, "r2scan_rvv10_gap_without_spin_orbit_coupling_eV": 1.75, "spin_orbit_coupling_included": true, "bare_ionisation_energy_eV": 6.14, "bare_electron_affinity_eV": 3.87}, "film": {"formula": "TaON", "space_group": "P2_1/c", "lattice_lengths_A": [4.957, 5.031, 5.174], "face": "(11-1)", "cells_in_the_ending": 1, "outer_planes_before_relaxing": "O, N₂ at 0.4 Å, Ta₂O at 1.0 Å, Ta₂O at 1.4 Å", "on_the_relaxed_bare_face": "each element's outermost atom lies at a depth of 0.0 Å for O, 0.3 Å for N and 0.8 Å for Ta", "note": "The lattice lengths are the unstrained crystal's, and the bare levels the strained film's.", "hse06_gap_eV": 3.08, "r2scan_rvv10_gap_without_spin_orbit_coupling_eV": 2.31, "spin_orbit_coupling_included": true, "bare_ionisation_energy_eV": 7.26, "bare_electron_affinity_eV": 4.19}, "fit": "2 cells of TaON(11-1) on 4 of AgI(100), with [101] along [001], in 84.8 Å² and 192 atoms; the film is strained by +3.1% and −0.9% in the plane and −0.5% along its normal", "values": {"valence_offset_eV": -1.57, "conduction_offset_eV": -0.77, "work_of_separation_J_per_m2": 0.38, "shortest_distance_across_A": 2.29, "interface_dipole_eV": -0.45, "alignment": "staggered (type II), with the lower conduction edge in TaON and the higher valence edge in AgI"}, "standard_errors": {}, "definitions": {"valence_offset_eV": "The film's valence edge less the substrate's.", "conduction_offset_eV": "The film's conduction edge less the substrate's.", "work_of_separation_J_per_m2": "The energy to part the interface into two relaxed slabs, with the film still strained.", "shortest_distance_across_A": "The shortest distance between an atom of the substrate and one of the film.", "interface_dipole_eV": "How far joining raises the film's levels against the substrate's, from where a common vacuum level puts them."}, "search": ["the learned potential PET-MAD, with D3's dispersion, relaxed 32 placings of 2 pairs of endings, and has a work of separation of 0.38 J/m² for this one", "AgI(100) is made neutral by a partly filled outer plane, and ends, before relaxing and in 2 cells of its face, in Ag, I₂ at 1.6 Å", "TaON ends, before relaxing and in one cell of its face, in O, N₂ at 0.4 Å, Ta₂O at 1.0 Å, Ta₂O at 1.4 Å"], "other_endings": ["in the same DFT with AgI ending in I, Ag₂ at 1.6 Å, which ranks 0.20 J/m² behind: valence offset −0.54 eV, conduction offset +0.26 eV, dipole +0.18 eV and work of separation 0.32 J/m², with a bare ionisation energy of 6.54 eV for AgI and N–Ag nearest across (its joined cell's furthest atom, of Ag, moved 2.32 Å; less sure, for a rearranged joined cell and a slab that may have changed form)"], "bonding": "shortest distance across 2.29 Å (N–Ag, the film's atom first); contacts within 1.17 times their covalent radii and 0.7 Å of both atoms' shortest: N–Ag 1.2 per nm² at 2.29 Å, O–Ag 1.2 per nm² at 2.32 Å, Ta–I 2.4 per nm² at 3.17–3.31 Å", "structure": {"cell_A": [[4.605, 4.605, 0.0], [-9.21, 9.21, 0.0], [0.0, 0.0, 50.4]], "symbols": "Ag I I Ag Ag I I Ag Ag I I Ag Ag I I Ag Ag I I Ag Ag I I Ag Ag I I Ag Ag I I Ag Ag I I Ag Ag I I Ag Ag I I Ag Ag I I Ag O N N Ta O Ta Ta O Ta N N O O N N Ta O Ta Ta O Ta N N O O N N Ta O Ta Ta O Ta N N O O N N Ta O Ta Ta O Ta N N O O N N Ta O Ta Ta O Ta N N O O N N Ta O Ta Ta O Ta N N O O N N Ta O Ta Ta O Ta N N O O N N Ta O Ta Ta O Ta N N O O N N Ta O Ta Ta O Ta N N O O N N Ta O Ta Ta O Ta N N O O N N Ta O Ta Ta O Ta N N O O N N Ta O Ta Ta O Ta N N O", "substrate_atoms": 48, "positions_from_the_learned_potential_A": [[-4.64, 4.94, 7.68], [-0.01, 6.92, 7.18], [-0.0, 2.93, 7.01], [2.15, 2.16, 8.67], [2.43, 6.78, 8.66], [-2.31, 4.55, 10.39], [2.31, 4.55, 10.39], [-4.6, 4.6, 12.03], [0.0, 4.6, 12.03], [0.0, 6.91, 13.66], [0.0, 2.3, 13.66], [-2.3, 6.91, 15.29], [-2.3, 2.3, 15.29], [-2.3, 4.6, 16.92], [2.3, 4.6, 16.92], [-4.6, 4.6, 18.55], [0.0, 4.6, 18.55], [-0.18, 6.91, 20.14], [0.2, 2.3, 20.17], [-2.33, 6.86, 21.97], [-2.28, 2.52, 21.42], [-2.82, 4.49, 23.38], [2.33, 4.75, 22.96], [-0.08, 4.54, 24.14], [-0.03, 0.34, 7.68], [-4.62, 11.52, 7.18], [-4.61, 7.53, 7.01], [-2.45, 6.77, 8.67], [-2.18, 11.38, 8.66], [-6.92, 9.15, 10.39], [-2.29, 9.16, 10.39], [0.0, 0.0, 12.03], [-4.6, 9.21, 12.03], [-4.6, 11.51, 13.66], [-4.6, 6.91, 13.66], [-6.91, 11.51, 15.29], [-6.91, 6.91, 15.29], [-6.91, 9.21, 16.92], [-2.3, 9.21, 16.92], [0.0, 0.0, 18.55], [-4.6, 9.21, 18.55], [-4.58, 11.49, 20.22], [-4.6, 6.91, 20.16], [-6.8, 11.27, 22.09], [-6.86, 6.87, 21.85], [-6.73, 8.97, 23.72], [-2.35, 9.2, 23.53], [-4.5, 7.1, 23.84], [3.03, 6.1, 43.39], [0.33, 4.59, 43.05], [-7.96, 10.28, 43.03], [-0.11, 2.53, 42.65], [-2.05, 4.1, 42.69], [-7.98, 8.23, 42.37], [-6.23, 11.05, 42.07], [3.72, 3.84, 42.27], [2.02, 5.06, 42.03], [0.77, 6.75, 41.63], [1.49, 3.07, 41.38], [-0.96, 1.88, 41.04], [-3.39, 12.49, 40.45], [-5.79, 11.07, 40.05], [1.84, 5.14, 39.88], [-6.4, 9.12, 39.6], [1.12, 1.15, 39.37], [1.89, 3.17, 39.34], [-0.93, 1.34, 39.12], [-0.18, 3.35, 39.03], [-4.15, 11.42, 38.83], [3.73, 3.96, 38.6], [-2.47, 2.58, 38.38], [-0.32, 5.8, 38.05], [1.9, 2.77, 37.36], [-0.54, 1.39, 37.01], [-4.44, 11.5, 36.81], [3.43, 4.06, 36.56], [1.78, 5.25, 36.32], [-2.05, 2.62, 36.27], [-0.31, 5.43, 36.08], [-6.44, 9.71, 36.04], [1.11, 1.7, 35.8], [-0.22, 3.46, 35.55], [-8.74, 8.97, 35.35], [2.65, 2.98, 35.0], [-2.04, 2.25, 34.31], [0.13, 5.48, 33.96], [0.83, 1.77, 33.76], [-0.51, 3.54, 33.51], [-4.46, 11.64, 33.27], [-8.29, 9.01, 33.22], [-6.55, 11.82, 33.03], [3.43, 4.58, 32.99], [1.78, 5.78, 32.75], [-6.46, 9.84, 32.5], [1.14, 3.84, 32.3], [-1.29, 2.46, 31.95], [-8.28, 8.64, 31.26], [-6.13, 11.86, 30.92], [1.48, 5.88, 30.71], [-6.76, 9.93, 30.47], [0.78, 1.88, 30.29], [1.55, 3.89, 30.21], [-1.28, 2.06, 29.97], [-0.52, 4.08, 29.94], [-4.5, 12.23, 29.71], [3.37, 4.71, 29.43], [-2.82, 3.36, 29.24], [-7.52, 8.85, 28.85], [1.56, 3.36, 28.31], [-0.89, 2.17, 27.93], [-4.78, 12.31, 27.67], [3.17, 4.77, 27.29], [1.48, 6.01, 27.0], [-2.39, 3.39, 27.23], [-7.56, 8.51, 26.9], [-6.65, 10.41, 26.77], [0.76, 2.6, 26.73], [-0.62, 4.15, 26.28], [0.23, 0.63, 26.25], [2.18, 3.71, 25.96], [-3.88, 8.4, 43.39], [-6.58, 6.89, 43.05], [-1.05, 7.97, 43.03], [-2.42, 9.44, 42.65], [-4.35, 11.01, 42.69], [-1.07, 5.92, 42.37], [-3.93, 4.14, 42.07], [-3.19, 6.15, 42.27], [-4.89, 7.36, 42.03], [-6.14, 9.05, 41.63], [-0.81, 9.98, 41.38], [-3.26, 8.79, 41.04], [-1.09, 5.58, 40.45], [-3.49, 4.16, 40.05], [-5.07, 7.44, 39.88], [0.51, 6.82, 39.6], [-1.18, 8.06, 39.37], [-5.02, 5.47, 39.34], [-3.24, 8.25, 39.12], [-2.48, 10.26, 39.03], [-1.84, 4.51, 38.83], [-3.17, 6.27, 38.6], [-4.77, 9.49, 38.38], [-7.23, 8.1, 38.05], [-5.01, 5.07, 37.36], [-2.84, 8.3, 37.01], [-2.14, 4.6, 36.81], [-3.48, 6.36, 36.56], [-5.13, 7.55, 36.32], [-4.35, 9.53, 36.27], [-7.22, 7.74, 36.08], [0.46, 7.41, 36.04], [-1.19, 8.6, 35.8], [-2.52, 10.36, 35.55], [-1.83, 6.66, 35.35], [-4.26, 5.28, 35.0], [-4.34, 9.16, 34.31], [-6.78, 7.78, 33.96], [-1.47, 8.68, 33.76], [-2.81, 10.44, 33.51], [-2.16, 4.73, 33.27], [-1.38, 6.7, 33.22], [-4.25, 4.92, 33.03], [-3.47, 6.89, 32.99], [-5.13, 8.08, 32.75], [0.45, 7.54, 32.5], [-5.76, 6.14, 32.3], [-3.59, 9.36, 31.95], [-1.37, 6.34, 31.26], [-3.83, 4.95, 30.91], [-5.43, 8.17, 30.7], [0.15, 7.62, 30.48], [-1.51, 8.79, 30.26], [-5.37, 6.19, 30.17], [-3.58, 8.97, 29.97], [-2.81, 10.98, 29.93], [-2.2, 5.3, 29.71], [-3.54, 7.0, 29.43], [-5.1, 10.27, 29.26], [-0.61, 6.55, 28.87], [-5.35, 5.69, 28.22], [-3.19, 9.05, 27.91], [-2.47, 5.37, 27.67], [-3.74, 7.08, 27.31], [-5.42, 8.34, 27.0], [-4.69, 10.3, 27.25], [-0.64, 6.21, 26.97], [0.3, 8.06, 26.66], [-1.62, 9.57, 26.62], [-2.97, 11.07, 26.32], [-2.05, 7.49, 26.29], [-4.74, 6.08, 25.88]], "relaxed_positions_A": [[-4.64, 4.94, 7.68], [-0.01, 6.92, 7.18], [-0.0, 2.93, 7.01], [2.15, 2.16, 8.67], [2.43, 6.78, 8.66], [-2.31, 4.55, 10.39], [2.31, 4.55, 10.39], [-4.6, 4.6, 12.03], [0.0, 4.6, 12.03], [0.0, 6.91, 13.66], [0.0, 2.3, 13.66], [-2.3, 6.91, 15.29], [-2.3, 2.3, 15.29], [-2.3, 4.6, 16.92], [2.3, 4.6, 16.92], [-4.6, 4.6, 18.55], [0.0, 4.6, 18.55], [-0.17, 6.91, 20.12], [0.25, 2.3, 20.17], [-2.28, 6.84, 21.99], [-2.24, 2.51, 21.35], [-2.85, 4.46, 23.33], [2.32, 4.81, 23.0], [-0.14, 4.57, 24.08], [-0.03, 0.34, 7.68], [-4.62, 11.52, 7.18], [-4.61, 7.53, 7.01], [-2.45, 6.77, 8.67], [-2.18, 11.38, 8.66], [-6.92, 9.15, 10.39], [-2.29, 9.16, 10.39], [0.0, 0.0, 12.03], [-4.6, 9.21, 12.03], [-4.6, 11.51, 13.66], [-4.6, 6.91, 13.66], [-6.91, 11.51, 15.29], [-6.91, 6.91, 15.29], [-6.91, 9.21, 16.92], [-2.3, 9.21, 16.92], [0.0, 0.0, 18.55], [-4.6, 9.21, 18.55], [-4.58, 11.49, 20.24], [-4.58, 6.91, 20.18], [-6.77, 11.34, 22.14], [-6.86, 6.86, 21.86], [-6.75, 9.0, 23.71], [-2.36, 9.19, 23.54], [-4.53, 7.11, 23.79], [3.03, 6.1, 43.38], [0.33, 4.59, 43.04], [-7.95, 10.28, 43.02], [-0.11, 2.53, 42.64], [-2.05, 4.1, 42.68], [-7.97, 8.23, 42.36], [-6.23, 11.05, 42.06], [3.72, 3.84, 42.26], [2.02, 5.06, 42.02], [0.77, 6.75, 41.62], [1.5, 3.07, 41.37], [-0.95, 1.88, 41.03], [-3.39, 12.49, 40.44], [-5.79, 11.07, 40.04], [1.84, 5.14, 39.87], [-6.4, 9.12, 39.59], [1.12, 1.15, 39.36], [1.89, 3.17, 39.33], [-0.93, 1.34, 39.11], [-0.17, 3.35, 39.02], [-4.14, 11.42, 38.82], [3.74, 3.96, 38.59], [-2.47, 2.58, 38.37], [-0.32, 5.8, 38.04], [1.9, 2.77, 37.35], [-0.53, 1.39, 37.0], [-4.44, 11.5, 36.8], [3.43, 4.06, 36.55], [1.78, 5.25, 36.31], [-2.05, 2.62, 36.26], [-0.31, 5.43, 36.07], [-6.44, 9.71, 36.03], [1.11, 1.7, 35.79], [-0.22, 3.46, 35.54], [-8.73, 8.97, 35.34], [2.65, 2.98, 34.99], [-2.03, 2.25, 34.3], [0.13, 5.48, 33.95], [0.83, 1.77, 33.75], [-0.5, 3.54, 33.5], [-4.46, 11.64, 33.26], [-8.29, 9.01, 33.21], [-6.55, 11.82, 33.02], [3.44, 4.58, 32.98], [1.78, 5.78, 32.74], [-6.46, 9.84, 32.49], [1.15, 3.84, 32.28], [-1.29, 2.46, 31.94], [-8.27, 8.64, 31.25], [-6.12, 11.86, 30.91], [1.48, 5.88, 30.7], [-6.76, 9.93, 30.46], [0.79, 1.87, 30.27], [1.55, 3.89, 30.2], [-1.28, 2.06, 29.95], [-0.52, 4.09, 29.93], [-4.49, 12.23, 29.69], [3.38, 4.7, 29.44], [-2.81, 3.35, 29.23], [-7.53, 8.87, 28.84], [1.56, 3.38, 28.29], [-0.89, 2.15, 27.91], [-4.79, 12.31, 27.66], [3.16, 4.75, 27.29], [1.46, 5.99, 27.07], [-2.41, 3.39, 27.23], [-7.57, 8.53, 26.89], [-6.65, 10.42, 26.76], [0.75, 2.6, 26.71], [-0.63, 4.14, 26.28], [0.22, 0.63, 26.23], [2.17, 3.72, 25.95], [-3.88, 8.4, 43.38], [-6.58, 6.89, 43.04], [-1.05, 7.97, 43.02], [-2.41, 9.44, 42.64], [-4.35, 11.01, 42.68], [-1.07, 5.92, 42.36], [-3.92, 4.14, 42.06], [-3.19, 6.15, 42.26], [-4.88, 7.36, 42.02], [-6.14, 9.05, 41.62], [-0.81, 9.98, 41.37], [-3.26, 8.79, 41.03], [-1.09, 5.58, 40.44], [-3.48, 4.16, 40.04], [-5.06, 7.44, 39.87], [0.51, 6.82, 39.59], [-1.18, 8.06, 39.36], [-5.02, 5.47, 39.33], [-3.23, 8.25, 39.11], [-2.48, 10.26, 39.02], [-1.84, 4.51, 38.82], [-3.17, 6.27, 38.59], [-4.77, 9.49, 38.37], [-7.23, 8.1, 38.04], [-5.0, 5.07, 37.35], [-2.84, 8.3, 37.0], [-2.14, 4.6, 36.8], [-3.47, 6.36, 36.55], [-5.13, 7.55, 36.31], [-4.35, 9.53, 36.26], [-7.22, 7.74, 36.07], [0.47, 7.41, 36.03], [-1.19, 8.6, 35.79], [-2.52, 10.36, 35.54], [-1.82, 6.66, 35.34], [-4.26, 5.28, 34.99], [-4.34, 9.16, 34.3], [-6.77, 7.78, 33.95], [-1.47, 8.68, 33.75], [-2.81, 10.44, 33.5], [-2.16, 4.73, 33.26], [-1.38, 6.7, 33.21], [-4.25, 4.92, 33.02], [-3.47, 6.89, 32.98], [-5.13, 8.08, 32.74], [0.45, 7.54, 32.49], [-5.76, 6.14, 32.28], [-3.59, 9.36, 31.94], [-1.36, 6.34, 31.25], [-3.82, 4.95, 30.91], [-5.42, 8.18, 30.69], [0.16, 7.62, 30.47], [-1.51, 8.79, 30.25], [-5.36, 6.19, 30.16], [-3.57, 8.97, 29.95], [-2.81, 10.99, 29.91], [-2.19, 5.3, 29.7], [-3.54, 6.99, 29.42], [-5.1, 10.27, 29.24], [-0.62, 6.56, 28.86], [-5.34, 5.69, 28.2], [-3.19, 9.04, 27.89], [-2.47, 5.37, 27.66], [-3.75, 7.06, 27.3], [-5.44, 8.34, 27.03], [-4.72, 10.3, 27.25], [-0.63, 6.21, 26.96], [0.32, 8.05, 26.62], [-1.63, 9.57, 26.6], [-2.98, 11.07, 26.34], [-2.05, 7.49, 26.28], [-4.73, 6.09, 25.87]], "largest_force_eV_per_A": 0.046}, "notes_on_the_results": {"warnings": ["AgI's bare levels, and so the dipole, are those of its partly filled plane, and may be far from a real surface's. So may the line-up, where the crystals hardly bond.", "The joined cell has rearranged, moving an atom of Ag in AgI by 2.5 Å, and another search could end elsewhere.", "Alone, the slab of AgI has rearranged, moving an atom of Ag by 2.2 Å. Its bare levels are that slab's, and the work is measured against it."]}, "run_times": ["structure search with the learned potential PET-MAD and D3 (192 atoms): 415 s on 16 vCPUs (AMD EPYC).", "r²SCAN+rVV10 potentials and edges of a bulk crystal in our DFT code, 2 runs (2 to 12 atoms): 6 s each on 16 vCPUs (AMD EPYC).", "HSE06 band edges of a bulk crystal in our DFT code, 2 runs (2 to 12 atoms): 8 s each on 16 vCPUs (AMD EPYC).", "r²SCAN+rVV10 relaxation of a slab in our DFT code, 5 runs (48 to 192 atoms): 39 to 1,104 s each on 16 vCPUs (AMD EPYC, Intel Xeon).", "r²SCAN+rVV10 single point of a slab in our DFT code, 5 runs (48 to 192 atoms): 32 to 469 s each on 16 vCPUs (AMD EPYC, Intel Xeon)."]}